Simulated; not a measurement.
{"series": "Wet etching by NH₂O⁻, with 3 further water molecules: Si–H, with F or GeH₃ on the centre", "what_changes": "the number of GeH₃ groups on the centre", "about": "These values are gathered from the members' own records, and the series may have further members that aren't given here. A pair of members is compared in the methods that have both. The methods disagree on it if two put it in opposite orders, each by more than any stated margin, and it's otherwise too close to tell if one is within that margin. Signs are counted likewise. A percentage is null where the mean size is within the margin. Agreement between methods doesn't show that they're right.", "quantities": [{"quantity": "the free-energy barrier at 25 °C, in kJ/mol, as the largest rise from the separate reactants, their complex or an intermediate", "methods_and_checks": ["Each cluster is a free molecule, whose name gives the bond that breaks after a dash, or as atoms 1 and 2 of its SMILES, and one step's rate isn't a film's etch rate. The functionals' values are def2-TZVPD single points by PySCF 2.15.1, in SMD water unless another continuum is named, on B3LYP-D4's structures, which a learned potential proposed, and with B3LYP-D4's vibrations. Any CCSD(T) is Psi4 1.11's DLPNO, with MP2's correction to the basis limit and ωB97M-V's solvation. The separate reactants are the cluster alone, and the etchant with its waters, each at 1 mol/L but for water, which is pure. Every method's barrier is along the path whose top is the lowest found by ωB97M-V, though it may start from a minimum beside that path, and every method's highest free energy is on that same path, which needn't be the lowest by the other methods. These calculations missed their check against measurements. ωB97M-V's barriers are 13 kJ/mol (17%) off on average for molecules in water, and order 49 of 53 clearly different pairs rightly, but its differences are about as far off as the measured ones are large. Against films' etch rates it's 27 kJ/mol (30%) off for Si, Ge and their compounds, and 44 (54%) too low for metals' oxides. It orders only 24 of 35 clear pairs of films rightly, and wrongly makes nitride faster than silica in dilute HF, and Ge slower than Si in H₂O₂."], "members": [{"member": "SiF₃–H", "note": "Associative.", "ωB97M-V": 49.8, "PBE0-D3(BJ)": 46.5, "r²SCAN-D4": 44.1, "LC-ωPBE-D3(BJ)": 47.7, "CCSD(T)": 57.3, "ωB97M-V in C-PCM": 57.5}, {"member": "Si(GeH₃)₃–H", "note": "Associative. Its record lists a doubt.", "ωB97M-V": 83.8, "PBE0-D3(BJ)": 80.7, "r²SCAN-D4": 73.8, "LC-ωPBE-D3(BJ)": 85.6}]}, {"quantity": "the path's highest free energy above the separate reactants at 25 °C, in kJ/mol", "methods_and_checks": ["Each cluster is a free molecule, whose name gives the bond that breaks after a dash, or as atoms 1 and 2 of its SMILES, and one step's rate isn't a film's etch rate. The functionals' values are def2-TZVPD single points by PySCF 2.15.1, in SMD water unless another continuum is named, on B3LYP-D4's structures, which a learned potential proposed, and with B3LYP-D4's vibrations. Any CCSD(T) is Psi4 1.11's DLPNO, with MP2's correction to the basis limit and ωB97M-V's solvation. The separate reactants are the cluster alone, and the etchant with its waters, each at 1 mol/L but for water, which is pure. Every method's barrier is along the path whose top is the lowest found by ωB97M-V, though it may start from a minimum beside that path, and every method's highest free energy is on that same path, which needn't be the lowest by the other methods. These calculations missed their check against measurements. ωB97M-V's barriers are 13 kJ/mol (17%) off on average for molecules in water, and order 49 of 53 clearly different pairs rightly, but its differences are about as far off as the measured ones are large. Against films' etch rates it's 27 kJ/mol (30%) off for Si, Ge and their compounds, and 44 (54%) too low for metals' oxides. It orders only 24 of 35 clear pairs of films rightly, and wrongly makes nitride faster than silica in dilute HF, and Ge slower than Si in H₂O₂."], "members": [{"member": "SiF₃–H", "ωB97M-V": 45.7, "PBE0-D3(BJ)": 46.5, "r²SCAN-D4": 44.1, "LC-ωPBE-D3(BJ)": 47.7, "CCSD(T)": 48.1, "ωB97M-V in C-PCM": 50.4}, {"member": "Si(GeH₃)₃–H", "ωB97M-V": 83.8, "PBE0-D3(BJ)": 80.7, "r²SCAN-D4": 73.8, "LC-ωPBE-D3(BJ)": 85.6}]}]}